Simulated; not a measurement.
{"series": "Adsorption of ethyl compounds, EtX, on Si(100)-(2×1), with one F on each dimer atom", "what_changes": "the head group X", "about": "These values are gathered from the members' own records, and the series may have further members that aren't given here. A pair of members is compared in the methods that have both. The methods disagree on it if two put it in opposite orders, each by more than any stated margin, and it's otherwise too close to tell if one is within that margin. Signs are counted likewise. A percentage is null where the mean size is within the margin. Agreement between methods doesn't show that they're right.", "quantities": [{"quantity": "adsorption energy, in eV", "methods_and_checks": ["Plane-wave PAW DFT, with one adsorbate in a periodic slab's cell. A learned potential proposed the poses, r²SCAN+rVV10 relaxed the best, and the other functionals took its lowest structure, which they relaxed again on metals and left as it was elsewhere, so another form may be lower in them. Each value is for the lowest structure found in which the adsorbate stays whole, counted from the clean slab and the free adsorbate, and is negative for binding. A member that reacted in every start, or in effect in its lowest structure, is missing. Reactions weren't searched for and no barrier was calculated, so a member with no remark on a lower product may be only metastable too. Members can also differ in their cell, as each one's coverage shows, and unlike surfaces in their slab's thickness and in how fully they're ended."], "members": [{"member": "C2H6", "note": "0.8 per nm²; no bond to the surface; its class is unchecked against measurements", "r²SCAN+rVV10": -0.19, "rev-vdW-DF2": -0.14, "RPBE-D3": -0.14, "HSE06-D3": -0.16, "ωB97M-V": -0.2}, {"member": "EtOH", "note": "0.8 per nm²; no bond to the surface; its class is unchecked against measurements", "r²SCAN+rVV10": -0.64, "rev-vdW-DF2": -0.54, "RPBE-D3": -0.45, "HSE06-D3": -0.52, "ωB97M-V": -0.66}, {"member": "EtSH", "note": "0.8 per nm²; no bond to the surface; its class is unchecked against measurements", "r²SCAN+rVV10": -0.46, "rev-vdW-DF2": -0.39, "RPBE-D3": -0.34, "HSE06-D3": -0.42, "ωB97M-V": -0.46}], "agreement": {"margin": 0.05, "all methods": {"on_each_member's_sign": {"agree": 3, "disagree": 0}, "on_each_pair's_order": {"agree": 3, "disagree": 0}}, "rev-vdW-DF2 against r²SCAN+rVV10": {"on_each_member's_sign": {"agree": 3, "disagree": 0}, "on_each_pair's_order": {"agree": 3, "disagree": 0}, "mean_difference": 0.0733, "mean_absolute_difference_as_percent_of_the_mean_size": 17.1, "mean_absolute_difference_in_changes_between_members_as_percent_of_their_mean_size": 11.1}, "RPBE-D3 against r²SCAN+rVV10": {"on_each_member's_sign": {"agree": 3, "disagree": 0}, "on_each_pair's_order": {"agree": 3, "disagree": 0}, "mean_difference": 0.12, "mean_absolute_difference_as_percent_of_the_mean_size": 27.9, "mean_absolute_difference_in_changes_between_members_as_percent_of_their_mean_size": 31.1}, "HSE06-D3 against r²SCAN+rVV10": {"on_each_member's_sign": {"agree": 3, "disagree": 0}, "on_each_pair's_order": {"agree": 3, "disagree": 0}, "mean_difference": 0.0633, "mean_absolute_difference_as_percent_of_the_mean_size": 14.7, "mean_absolute_difference_in_changes_between_members_as_percent_of_their_mean_size": 20.0}, "ωB97M-V against r²SCAN+rVV10": {"on_each_member's_sign": {"agree": 3, "disagree": 0}, "on_each_pair's_order": {"agree": 3, "disagree": 0}, "mean_difference": -0.01, "mean_absolute_difference_as_percent_of_the_mean_size": 2.3, "mean_absolute_difference_in_changes_between_members_as_percent_of_their_mean_size": 4.4}}}]}